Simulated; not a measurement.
{"formula": "CaY4Si3O13", "space_group": "P6_3", "property": "dielectric response", "method": {"name": "r²SCAN perturbation theory, at 0 K", "program": "dft", "known_error": "In our tests against measurements, in r²SCAN, electronic permittivities of main-group and closed-shell compounds were typically 4% too high (65 crystals), and static ones under 20 were 4% off (85, mostly measured at room temperature)."}, "notes": ["The indices and the reflectance, at normal incidence, hold well below the gap and above the vibrations, and the polarisability is by Clausius and Mossotti's relation. A single permittivity is a mean over directions, and the single index and the reflectance follow from the mean electronic permittivity. The principal indices are listed lowest first, and the birefringence is their spread.", "Tensors have x along a and y in the plane of a and b, and a Born tensor is that of the atom at its site's listed position, with a row for each direction of the field. An element's sites are numbered in the structure's order.", "The listed frequencies are harmonic, at Γ and transverse, with each degenerate set given once. Stability away from Γ wasn't calculated.", "The static permittivity is for a cell that keeps its shape, so it leaves out any part from a piezoelectric strain.", "The remaining notes are on the crystal's structure and ground state.", "The gap in r²SCAN is typically 20 to 30% too narrow, by our tests."], "values": {"static_permittivity": 16.2, "electronic_permittivity": 3.39, "ionic_permittivity": 12.9, "refractive_index": 1.84, "principal_refractive_indices": [1.837, 1.845, 1.845], "birefringence": 0.008, "reflectance_below_the_gap": 0.088, "electronic_polarisability_Å3_per_formula_unit": 27.2, "static_permittivity_tensor": [[18.5, 0, 0], [0, 18.5, 0], [0, 0, 11.7]], "electronic_permittivity_tensor": [[3.4, 0, 0], [0, 3.4, 0], [0, 0, 3.38]], "born_charges_e": [{"site": "Ca", "mean": 2.46, "tensor": [[2.35, 0.03, 0], [-0.03, 2.35, 0], [0, 0, 2.69]]}, {"site": "Y1", "mean": 3.84, "tensor": [[3.73, 0.06, 0], [-0.06, 3.73, 0], [0, 0, 4.05]]}, {"site": "Y2", "mean": 3.79, "tensor": [[3.64, -0.11, 0.01], [-0.09, 3.9, 0], [0.02, 0.02, 3.83]]}, {"site": "Si", "mean": 3.07, "tensor": [[3.21, -0.04, -0.13], [0.09, 3.14, 0.03], [-0.25, -0.02, 2.87]]}, {"site": "O1", "mean": -2.4, "tensor": [[-2.96, -0.07, 0], [0.07, -2.96, 0], [0, 0, -1.29]]}, {"site": "O2", "mean": -2.06, "tensor": [[-1.7, 0.11, -0.21], [0.05, -1.92, 0.22], [-0.14, 0.18, -2.55]]}, {"site": "O3", "mean": -2.03, "tensor": [[-1.57, 0.06, 0.28], [0.02, -1.96, -0.21], [0.24, -0.16, -2.56]]}, {"site": "O4", "mean": -2.06, "tensor": [[-2.25, 0.35, 0.18], [0.3, -2.29, 0.08], [0.2, 0.09, -1.63]]}, {"site": "O5", "mean": -2.02, "tensor": [[-2.08, -0.47, -0.14], [-0.45, -2.21, -0.22], [-0.17, -0.22, -1.78]]}], "infrared_active_frequencies_cm-1": [35, 94, 120, 129, 137, 157, 183, 185, 193, 209, 213, 224, 246, 252, 266, 275, 283, 289, 312, 334, 341, 396, 420, 429, 465, 470, 496, 523, 531, 535, 552, 561, 870, 876, 892, 900, 946, 948, 984, 1000], "permittivity_that_each_adds": [2.86, 1.42, 0.66, 0.03, 0.0, 0.06, 0.04, 0.97, 0.06, 2.86, 0.02, 0.04, 0.02, 0.42, 0.94, 0.72, 0.12, 0.08, 0.01, 0.0, 0.03, 0.02, 0.0, 0.25, 0.01, 0.15, 0.24, 0.01, 0.01, 0.0, 0.24, 0.0, 0.01, 0.0, 0.19, 0.01, 0.01, 0.32, 0.0, 0.0], "other_optical_frequencies_cm-1": [95, 115, 119, 135, 142, 153, 162, 181, 182, 191, 216, 220, 235, 238, 241, 267, 268, 289, 292, 319, 320, 327, 336, 389, 393, 419, 443, 472, 489, 523, 529, 558, 571, 591, 871, 882, 905, 918, 932, 940, 972, 1049], "highest_polar_longitudinal_frequency_cm-1": 1031}, "measured": ["Measured on CaY4(SiO4)3O (P63/m): refractive index 1.816 (single crystal, along c, 300 K, Nd-doped).", "Measured on CaY4(SiO4)3O (P63/m): refractive index 1.831 (single crystal, in the basal plane, 300 K, Nd-doped)."], "structure": {"cell": {"a": 9.346, "c": 6.79}, "sites": [["Ca", "2b", "1/3", "2/3", 0.0006], ["Y", "2b", "1/3", "2/3", 0.4972], ["Y", "6c", 0.0031, 0.7661, 0.2471], ["Si", "6c", 0.0273, 0.6288, 0.7493], ["O", "2a", 0, 0, 0.2445], ["O", "6c", 0.0893, 0.751, 0.558], ["O", "6c", 0.0914, 0.7547, 0.9364], ["O", "6c", 0.1255, 0.5261, 0.7402], ["O", "6c", 0.1705, 0.4865, 0.2561]], "relaxed_in": "r²SCAN", "starting_structure": "a guess, made by putting other elements into another crystal's structure, and relaxing or resizing it with learned potentials"}, "ground_state": {"method": "r²SCAN", "program": "dft", "energy_above_hull_meV_per_atom": 0, "magnetic_order": "none"}, "notes_on_the_results": {"notes": ["Of the 12.9 that the ions add to the mean permittivity, 2.86 comes from the vibration at 35 cm⁻¹ (kinetic energy 48% O, 36% Y and 10% Ca), 2.86 from that at 209 cm⁻¹ (45% Y, 36% O and 13% Ca) and 1.42 from that at 94 cm⁻¹ (41% Y, 37% O and 16% Ca). The polar vibrations' mean frequency, weighted by what each adds and taken over inverse squares, is 70 cm⁻¹.", "The lowest optical vibration's kinetic energy is 48% O, 36% Y and 10% Ca, and the highest one's 57% O and 43% Si."]}, "run_times": {"this_property": ["r²SCAN DFPT Γ-point phonons, permittivity and Born charges with their ground state (42 atoms, 36 k-points, further k-points of its own for the field's response): 7.5 min on 16 vCPUs (Intel Xeon)."]}}